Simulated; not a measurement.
{"property": "segregation of a dopant, solute or vacancy to a planar fault", "host": "RuAl", "host_structure": "B2", "fault": "top of the slip by [0 0 1] on (1 1 0)", "guest": "W on a site of Al", "series": ["Guests on sites of Al at the top of the slip by [0 0 1] on (1 1 0) in B2 RuAl"], "definition": "A segregation energy is that of the cell with the guest at a site, less that with it at the reference, 9.5 Å from the fault's middle. A negative one means that the fault binds the guest. The crystal has slipped by 0.50 of the vector, where its energy is highest, so a negative one lowers the barrier to slip.", "method": "r²SCAN, with plane waves and PAW, in a fixed periodic cell of 120 sites, in which the faults lie 21 Å apart and the guest 8.4 Å from its images. The learned potential PET-MAD, which knows no charge, relaxed 15 starts, with the guest or its neighbours pushed off each site. r²SCAN relaxed every atom, from each ideal site, keeping each start's symmetry, with each atomic plane's centre held sideways. The plane waves faded out smoothly about a cutoff of 450 eV, with Gaussian smearing of 0.2 eV, and energies are taken to zero width. It was relaxed on 3×3×1 k-points, and its energy is on 9×8×3. The DFT code's search for lower electronic states ran on each final structure, on the coarser mesh, and included magnetic ones. PBEsol and RPBE repeated the main sites as single points on r²SCAN's structures, at 360 and 360 eV. The structures were scaled by 0.998 for PBEsol and 1.013 for RPBE, which brings the pure host to that functional's own volume. There is no spin–orbit coupling, and no vibration or temperature. Neighbours are listed out to 3.15 Å, or to 1.22 times the nearest one's distance if that is more.", "known_errors": "These segregation energies haven't been checked against measurements. Wider or longer cells, or denser k-meshes, moved the energies of ten substitutional solutes in nonmagnetic elemental metals by 0.005 eV (5%) on average, and at most by 0.02. Larger cells weren't tried in compounds. A search with three times the starts and no symmetry changed one of 13 cases drawn at random, none of them an interstitial, by over 0.01 eV. That was Ni in TiN, by 0.06, which can leave its site in several directions. A metal's expansion is an estimate, corrected by the finer mesh's stress and a guessed stiffness, and can differ by 0.05 Å from its relaxed structure's.", "doubts": ["Some of these results are doubtful; see the notes after them."], "segregation_energy_on_the_site_nearest_the_fault's_middle_eV": {"r2SCAN": 1.101, "PBEsol": 0.873, "RPBE": 0.839}, "agreement": "The methods agree on the sign. They span 0.262, or 28% of their mean size.", "lowest_site_near_the_fault": {"height_ang": -5.3, "segregation_energy_eV": {"r2SCAN": 0.014, "PBEsol": 0.014, "RPBE": 0.019}}, "sites": [{"height_ang": -1.22, "segregation_energy_eV": {"r2SCAN": 1.101, "PBEsol": 0.873, "RPBE": 0.839}, "r2SCAN": {"without_the_guest": {"neighbours_ang": "1 Ru at 2.441, 2 Ru at 2.470, 4 Ru at 2.602, 2 Al at 2.848, 2 Al at 2.983", "bader_charge_e": 1.98, "moment_muB": -0.01}, "neighbours_ang": "1 Ru at 2.464, 2 Ru at 2.476, 4 Ru at 2.591, 2 Al at 2.909, 2 Al at 3.020", "move_off_the_site_ang": 0.01, "bader_charge_e": 0.79, "moment_muB": -0.04, "segregation_on_the_coarser_mesh_eV": 1.122}}, {"height_ang": -3.13, "segregation_energy_eV": {"r2SCAN": 0.278, "PBEsol": 0.198, "RPBE": 0.189}, "r2SCAN": {"without_the_guest": {"neighbours_ang": "4 Ru at 2.584, 2 Ru at 2.595, 2 Ru at 2.675, 2 Al at 2.848, 2 Al at 2.983, 2 Al at 3.021", "bader_charge_e": 2.11, "moment_muB": -0.0}, "neighbours_ang": "2 Ru at 2.569, 4 Ru at 2.586, 2 Ru at 2.707, 2 Al at 2.906, 1 Al at 3.003, 1 Al at 3.008, 2 Al at 3.013", "move_off_the_site_ang": 0.05, "bader_charge_e": 0.9, "moment_muB": -0.02, "segregation_on_the_coarser_mesh_eV": 0.26}}, {"height_ang": -5.3, "segregation_energy_eV": {"r2SCAN": 0.014, "PBEsol": 0.014, "RPBE": 0.019}, "r2SCAN": {"without_the_guest": {"neighbours_ang": "4 Ru at 2.580, 4 Ru at 2.584, 2 Al at 2.957, 2 Al at 2.983, 2 Al at 3.021", "bader_charge_e": 2.12, "moment_muB": 0.0}, "neighbours_ang": "2 Ru at 2.575, 4 Ru at 2.589, 2 Ru at 2.620, 2 Al at 2.971, 2 Al at 2.994, 2 Al at 3.052", "move_off_the_site_ang": 0.03, "bader_charge_e": 0.92, "moment_muB": -0.0, "segregation_on_the_coarser_mesh_eV": -0.026}}, {"height_ang": -7.37, "segregation_energy_eV": {"r2SCAN": -0.059}, "r2SCAN": {"without_the_guest": {"neighbours_ang": "6 Ru at 2.585, 2 Ru at 2.592, 2 Al at 2.957, 2 Al at 2.983, 2 Al at 3.002", "bader_charge_e": 2.11, "moment_muB": 0.0}, "neighbours_ang": "6 Ru at 2.593, 2 Ru at 2.606, 2 Al at 2.985, 2 Al at 2.995, 2 Al at 3.017", "move_off_the_site_ang": 0.01, "bader_charge_e": 0.91, "moment_muB": 0.0, "segregation_on_the_coarser_mesh_eV": -0.09}}, {"height_ang": -9.51, "role": "the reference", "stands_at_eV": 0.0, "r2SCAN": {"without_the_guest": {"neighbours_ang": "8 Ru at 2.582, 2 Al at 2.969, 2 Al at 2.983, 2 Al at 3.002", "bader_charge_e": 2.12, "moment_muB": -0.0}, "neighbours_ang": "6 Ru at 2.592, 2 Ru at 2.598, 4 Al at 2.995, 2 Al at 3.016", "move_off_the_site_ang": 0.01, "bader_charge_e": 0.91, "moment_muB": 0.0}}], "clean_fault_r2SCAN": {"energy_mJ_per_m2": 1130, "expansion_along_the_normal_ang": 0.31, "volume_for_each_site_ang3": 13.47}, "perfect_crystal_r2SCAN": {"space_group": "Pm-3m (221)", "unstrained_cell_to_which_the_indices_refer": {"a_ang": 2.983, "b_ang": 2.983, "c_ang": 2.983, "alpha": 90.0, "beta": 90.0, "gamma": 90.0}, "bulk_modulus_at_fixed_shape_and_sites_GPa": 220}, "structures_r2SCAN": {"about": "The atoms are those nearest the guest, in Å from it, with z along the fault's normal.", "cell_ang": [[0.0, 8.438, 0.0], [-8.95, 0.0, 0.0], [-1.492, 0.0, 21.407]], "at_a_height_of_-1.22_ang": ["W 0.000 0.000 0.000", "Ru 0.001 0.000 2.464", "Ru 1.492 0.000 -1.976", "Ru -1.491 0.000 -1.978", "Ru 1.495 2.096 0.281", "Ru 1.495 -2.096 0.281", "Ru -1.496 2.099 0.277", "Ru -1.496 -2.099 0.277", "Al 0.001 2.150 -1.959", "Al 0.001 -2.150 -1.959", "Al -3.019 0.000 -0.006", "Al 3.021 0.000 -0.006", "Al -1.514 2.131 2.740", "Al -1.514 -2.131 2.740", "Al 1.516 2.132 2.743", "Al 1.516 -2.132 2.743", "Ru 2.981 0.000 2.434", "Ru -2.984 0.000 2.434", "Al 0.001 0.000 -4.120", "Al 3.002 2.119 -1.940", "Al 3.002 -2.119 -1.940", "Al -3.002 2.118 -1.942", "Al -3.002 -2.118 -1.942", "Al 0.000 4.219 -0.007"], "at_the_reference": ["W 0.000 0.000 0.000", "Ru 1.501 0.000 2.111", "Ru -1.499 2.114 0.010", "Ru -1.503 0.000 2.111", "Ru -1.499 -2.114 0.010", "Ru 1.499 2.114 0.009", "Ru 1.499 -2.114 0.009", "Ru -1.497 0.000 -2.122", "Ru 1.498 0.000 -2.124", "Al 2.994 0.000 -0.010", "Al 0.000 2.127 -2.108", "Al 0.000 -2.127 -2.108", "Al -2.996 0.000 -0.011", "Al 0.000 2.123 2.142", "Al 0.000 -2.123 2.142", "Al -0.001 0.000 4.214", "Al -0.001 4.219 -0.010", "Al 2.992 2.114 -2.102", "Al 2.992 -2.114 -2.102", "Al -2.992 2.113 -2.102", "Al -2.992 -2.113 -2.102", "Al 2.991 2.115 2.138", "Al 2.991 -2.115 2.138", "Al -2.993 2.115 2.138", "Al -2.993 -2.115 2.138", "Al -0.001 0.000 -4.246"]}, "notes_on_the_results": {"doubts": ["The two farthest sites differ by 0.059 eV, or 5% of the largest energy near the fault, so the reference is that uncertain.", "r²SCAN gave the host's atoms moments of up to 0.39 μB, though it isn't a magnet, and magnetised the fault even without a guest. It tends to overstate metals' magnetism.", "This is the straight path's top. Without a guest, a path that relaxes sideways is 9% lower in r²SCAN."]}, "run_times": ["r²SCAN relaxation of the perfect crystal, in the DFT code (2 atoms): 15 s on 8 vCPUs (AMD EPYC).", "r²SCAN single points of the perfect crystal, in the DFT code (20 atoms): 61 s on 8 vCPUs (AMD EPYC).", "r²SCAN relaxations and single points along a slip, in the DFT code (20 atoms): 681 s on 16 vCPUs (AMD EPYC).", "a search of a guest's sites and forms on the learned potential PET-MAD (120 atoms): 33 s on 16 vCPUs (Intel Xeon).", "r²SCAN runs of the wide cell without a guest, in the DFT code, 2 runs (120 atoms): 213 to 501 s each on 16 vCPUs (Intel Xeon, Intel Xeon 6975P-C).", "r²SCAN relaxation and single point of a guest at one site, in the DFT code, 5 runs (120 atoms): 3,045 to 5,029 s each on 32 vCPUs (AMD EPYC 9755).", "PBEsol search for the perfect crystal's volume, in the DFT code (2 atoms): 6 s on 8 vCPUs (AMD EPYC).", "PBEsol single points on r²SCAN's structures, in the DFT code, 4 runs (120 atoms): 26 to 27 s each on one H100.", "RPBE search for the perfect crystal's volume, in the DFT code (2 atoms): 9 s on 8 vCPUs (AMD EPYC).", "RPBE single points on r²SCAN's structures, in the DFT code, 4 runs (120 atoms): 29 s each on one H100."]}